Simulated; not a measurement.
{"material": "P-3m1 GeSb₄Te₇(0001) on I4/mmm Rb₂HgO₂(110)", "family": "junctions of semiconductors and insulators", "design": {"substrate": "Rb2HgO2", "film": "GeSb4Te7", "fit": 1}, "method": "Our DFT code. r²SCAN+rVV10 with PAW at 480 eV and a dipole correction, on two stoichiometric slabs that meet at one interface, in vacuum. A metal's slab is about 12 Å thick, and another's about 18 to 22 Å, or less in the densest crystals. The learned potential PET-MAD, with D3, thins the strained film, relaxes each slab's far face, and searches the placings of a few stored endings. It moves a magnetic metal, and some other magnets, only as a whole, and those thin as a usual metal does. For up to three pairs of endings, DFT then relaxes up to 6 Å on each side of the interface, with the rest of the film rigid, and the same atoms of each slab alone. The values are those of the pair with the highest work of separation less the cost of its two cuts, which is the potential's less what the bare slabs gain in DFT. Band edges are the unstrained bulk crystals' in HSE06, plus spin–orbit shifts from r²SCAN in VASP where an element is as heavy as Cu (in a magnet, only with Se, Br, Te or I). They are lined up by the atoms' potentials in each slab's middle, and followed to the interface along any field there. Where a metal's carriers enter r²SCAN's own bands, they are read just behind the relaxed atoms. The crystals were relaxed once beforehand in VASP's r²SCAN+rVV10, and PET-MAD ranked their faces.", "check_against_measurements": {"summary": "The valence offsets were compared with published measurements on 103 pairs, whatever face was measured, and the conduction offsets on 40, many of them derived from measured gaps. They were 0.91 and 0.93 eV off (root mean square). Half of the valence offsets were within 0.38 eV, but 19 missed by over 1 eV, and the worst by 3.9 eV. Sorted afterwards, those with a face that is said to be made neutral by a partly filled plane, or with a warning of a field, did no better than predicting no change, and those with a gap of over 6 eV were about 1.2 eV off. The work and the dipole are unchecked. About a fifth of the library was added after this comparison: most of its magnets, ordered alloys and semimetals, every crystal of over 24 atoms, and those with Pr, Nd or a noble gas.", "properties": {"valence offset": {"bar": "missed, with a mean error in a change of 0.92 eV, against a bar of 0.35 and 1.76 for predicting no change", "least_change_taken_as_resolved": "0.95 eV"}, "conduction offset": {"bar": "missed, with a mean error in a change of 0.70 eV, against a bar of 0.35 and 1.42 for predicting no change", "least_change_taken_as_resolved": "0.95 eV"}}}, "known_limit": "Our DFT code often warns that a k-mesh, which is shifted off Γ, lacks the crystal's symmetry. For 107 bulk crystals with that warning, the HSE06 gaps were within 0.1 eV of VASP's. Its effect on the slabs is untested.", "no_result": "The band edges of bulk GeSb₄Te₇ couldn't be calculated, so no DFT was run on the interface. The electrons did not reach self-consistency.", "run_times": ["structure search with the learned potential PET-MAD and D3 (201 atoms): 225 s on 16 vCPUs (AMD EPYC).", "r²SCAN+rVV10 potentials and edges of a bulk crystal in our DFT code, 2 runs (5 to 12 atoms): 5 to 17 s each on 16 vCPUs (AMD EPYC).", "HSE06 band edges of a bulk crystal in our DFT code, 2 runs (5 to 12 atoms): 8 to 36 s each on 16 vCPUs (AMD EPYC)."]}